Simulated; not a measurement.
{"series": "Paramagnetic pairs with Ge on a site of Si in 4H-SiC, at the charge +1", "what_changes": "its partner (a small v is a vacancy)", "about": "These values are gathered from the members' own records, and the series may have further members that aren't given here. A pair of members is compared in the methods that have both. The methods disagree on it if two put it in opposite orders, each by more than any stated margin, and it's otherwise too close to tell if one is within that margin. Signs are counted likewise. A percentage is null where the mean size is within the margin. Agreement between methods doesn't show that they're right.", "quantities": [{"quantity": "the principal hyperfine coupling of ¹³C, for the shell and along the axis where it's largest in HSE06, in MHz", "methods_and_checks": ["These are calculated by DFT in VASP, in HSE06, a dielectric-dependent PBE0, r²SCAN and PBEsol, all at HSE06's static structure, with no spin–orbit coupling. Even in the hybrids, a small isotropic part can be off by tens of per cent or more for that reason, as each record's tests on radicals show. Each cell has one k-point. For the same spin density a coupling goes as 1/S. Against measured couplings, HSE06's median error in size was 7% for nuclei other than transition-metal guests' own, which passed our check, and 39% for those, which missed it: d³ and d⁵ ions were too small, and the d⁷ and d⁸ ions of Co, Ni and Cu too large."], "members": [{"member": "B_C, S = 1", "note": "on the hexagonal site of Si and the quasi-cubic site of C; another state is close; averaged over more symmetry than its spin has in this cell", "HSE06": 16.4, "DD-PBE0": 14.8, "r²SCAN": 18.7, "PBEsol": 11.7}, {"member": "O_C, S = 1/2", "note": "on the hexagonal site of C and the quasi-cubic site of Si. In PBEsol this coupling differs between the one k-point and a mesh by 10% of the larger.", "HSE06": 22.4, "DD-PBE0": 20.8, "r²SCAN": 27.9, "PBEsol": 16.8}, {"member": "v_C, S = 1/2", "note": "on the hexagonal site of Si and the quasi-cubic site of C", "HSE06": 31.1, "DD-PBE0": 30.5, "r²SCAN": 35.4, "PBEsol": 29.7}], "agreement": {"margin": 1.0, "all methods": {"on_each_member's_sign": {"agree": 3, "disagree": 0}, "on_each_pair's_order": {"agree": 3, "disagree": 0}}, "DD-PBE0 against HSE06": {"on_each_member's_sign": {"agree": 3, "disagree": 0}, "on_each_pair's_order": {"agree": 3, "disagree": 0}, "mean_difference": -1.27, "mean_absolute_difference_as_percent_of_the_mean_size": 5.4, "mean_absolute_difference_in_changes_between_members_as_percent_of_their_mean_size": 6.8}, "r²SCAN against HSE06": {"on_each_member's_sign": {"agree": 3, "disagree": 0}, "on_each_pair's_order": {"agree": 3, "disagree": 0}, "mean_difference": 4.03, "mean_absolute_difference_as_percent_of_the_mean_size": 17.3, "mean_absolute_difference_in_changes_between_members_as_percent_of_their_mean_size": 21.8}, "PBEsol against HSE06": {"on_each_member's_sign": {"agree": 3, "disagree": 0}, "on_each_pair's_order": {"agree": 3, "disagree": 0}, "mean_difference": -3.9, "mean_absolute_difference_as_percent_of_the_mean_size": 16.7, "mean_absolute_difference_in_changes_between_members_as_percent_of_their_mean_size": 28.6}}}, {"quantity": "the principal hyperfine coupling of ²⁹Si, for the shell and along the axis where it's largest in HSE06, in MHz", "methods_and_checks": ["These are calculated by DFT in VASP, in HSE06, a dielectric-dependent PBE0, r²SCAN and PBEsol, all at HSE06's static structure, with no spin–orbit coupling. Even in the hybrids, a small isotropic part can be off by tens of per cent or more for that reason, as each record's tests on radicals show. Each cell has one k-point. For the same spin density a coupling goes as 1/S. Against measured couplings, HSE06's median error in size was 7% for nuclei other than transition-metal guests' own, which passed our check, and 39% for those, which missed it: d³ and d⁵ ions were too small, and the d⁷ and d⁸ ions of Co, Ni and Cu too large."], "members": [{"member": "B_C, S = 1", "note": "on the hexagonal site of Si and the quasi-cubic site of C; another state is close; averaged over more symmetry than its spin has in this cell", "HSE06": 18.4, "DD-PBE0": 16.0, "r²SCAN": 17.8, "PBEsol": 11.3}, {"member": "O_C, S = 1/2", "note": "on the hexagonal site of C and the quasi-cubic site of Si. In PBEsol this coupling differs between the one k-point and a mesh by 18% of the larger.", "HSE06": -37.2, "DD-PBE0": -37.0, "r²SCAN": -38.5, "PBEsol": -36.4}, {"member": "v_C, S = 1/2", "note": "on the hexagonal site of Si and the quasi-cubic site of C", "HSE06": -161.0, "DD-PBE0": -159.0, "r²SCAN": -185.0, "PBEsol": -154.0}], "agreement": {"margin": 1.0, "all methods": {"on_each_member's_sign": {"agree": 3, "disagree": 0}, "on_each_pair's_order": {"agree": 3, "disagree": 0}}, "DD-PBE0 against HSE06": {"on_each_member's_sign": {"agree": 3, "disagree": 0}, "on_each_pair's_order": {"agree": 3, "disagree": 0}, "mean_difference": -0.0667, "mean_absolute_difference_as_percent_of_the_mean_size": 2.1, "mean_absolute_difference_in_changes_between_members_as_percent_of_their_mean_size": 2.5}, "r²SCAN against HSE06": {"on_each_member's_sign": {"agree": 3, "disagree": 0}, "on_each_pair's_order": {"agree": 3, "disagree": 0}, "mean_difference": -8.63, "mean_absolute_difference_as_percent_of_the_mean_size": 12.0, "mean_absolute_difference_in_changes_between_members_as_percent_of_their_mean_size": 13.0}, "PBEsol against HSE06": {"on_each_member's_sign": {"agree": 3, "disagree": 0}, "on_each_pair's_order": {"agree": 3, "disagree": 0}, "mean_difference": 0.233, "mean_absolute_difference_as_percent_of_the_mean_size": 6.9, "mean_absolute_difference_in_changes_between_members_as_percent_of_their_mean_size": 7.9}}}]}